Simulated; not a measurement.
{"formula": "FeTaTe5", "space_group": "Cmcm", "property": "orbital make-up of the electronic states", "method": {"name": "r²SCAN+rVV10, with Löwdin's projections of the states", "program": "our DFT code", "known_error": "In our tests on 61 crystals, our DFT code and VASP agreed within 0.05 eV on a centre and 1 point on a share nine times in ten, but another choice of orbitals often changes a share by 10 to 60% of itself, and typically moves a centre by 0.1 eV, or by 0.3 for an early metal's d and 0.7 for a metal's p."}, "notes": ["Our DFT code projects the states on free atoms' orbitals, made orthogonal by Löwdin's method, and our own script averages over energy, so counts and shares are approximate.", "A shell's centre is the mean energy of the middle 80% of its filled states, over all its element's atoms, and its marks are the means around their 10% and 90% points. Its count includes its share of the bonds, so a formally empty shell has one too.", "Energies are from the Fermi level, and states are counted down to −12 eV, or −17 for Ta 5d, Te 5s and Te 5p. A shell may have gaps between its marks, so its centre is a mean and needn't be a level. Weight in a distant band can pull a mark far out, and the centre too.", "Densities of states are of both spins, and are converged to about 5%, except beside narrow peaks and in dips. Those at the Fermi level are averaged over about 0.1 eV, so beside a steep edge they take in its tail.", "The rest of the states lies in shells that aren't named, such as most elements' outer s, or in no orbital, as between the atoms. Most metals' empty p shells aren't projected on, so their neighbours' counts and shares take in part of that weight.", "These states are calculated without spin–orbit coupling, which would split Ta 5d and Te 5p.", "The remaining notes are on the crystal's structure and ground state.", "r²SCAN+rVV10 can give a metal moments that are too large, or that the real one lacks, and can choose the wrong order."], "caution": "The crystal's structure or ground state is in some doubt; see the notes after the results.", "values": {"filled_shells": {"Fe 3d": {"electrons_per_atom": 6.8, "centre_eV": -2.5, "lower_mark_eV": -4.3, "upper_mark_eV": -0.5}, "Ta 5d": {"electrons_per_atom": 4.1, "centre_eV": -2.77, "lower_mark_eV": null, "upper_mark_eV": -0.8}, "Te 5s": {"electrons_per_atom": 1.9, "centre_eV": -11.39, "lower_mark_eV": -12.7, "upper_mark_eV": -7.3}, "Te 5p": {"electrons_per_atom": 4.2, "centre_eV": -3.08, "lower_mark_eV": -5.5, "upper_mark_eV": -0.9}}, "states_at_the_fermi_level_per_eV_per_atom": 0.36, "mean_states_per_eV_per_atom_in_ranges_from_the_fermi_level": {"−1.5 to 0 eV": 0.7, "−0.3 to 0 eV": 0.55, "0 to 0.3 eV": 0.29, "0 to 1.5 eV": 0.48}, "shares_at_the_fermi_level_percent": {"Te 5p": 53, "Fe 3d": 31, "Ta 5d": 11, "Te 5s": 2, "the rest": 4}, "states_at_the_fermi_level_per_eV_per_atom_of_its_element": {"Fe 3d": 0.76, "Ta 5d": 0.27, "Te 5s": 0.009, "Te 5p": 0.26}}, "structure": {"cell": {"a": 3.645, "b": 13.445, "c": 15.42}, "sites": [["Fe", "4a", 0, 0, 0], ["Ta", "4c", 0, 0.4836, 0.25], ["Te", "4c", 0, 0.8252, 0.25], ["Te", "8f", 0, 0.0968, 0.1461], ["Te", "8f", 0, 0.3892, 0.0752]], "relaxed_in": "r²SCAN+rVV10", "starting_structure": "a guess, made by putting other elements into another crystal's structure, and relaxing or resizing it with learned potentials"}, "ground_state": {"method": "r²SCAN+rVV10", "program": "our DFT code", "energy_above_hull_meV_per_atom": 30, "magnetic_order": "antiferromagnetic", "kind_of_order_is_decided_in_this_method": false}, "notes_on_the_results": {"notes": ["Part of Ta 5d lies far down, among the s bands, which pull its lower mark down to −8.0 eV, so that isn't given as a value.", "Within 1.5 eV of the Fermi level the density of states, per eV and atom and averaged over about 0.1 eV, is highest (0.99) at the lower end of that range. Within 1.5 eV of the Fermi level it is lowest (0.25) at +0.30 eV.", "The remaining notes are on the crystal's structure and ground state.", "The magnetic order is undecided, since the lowest states are too close to rank with confidence."]}, "run_times": {"this_property": ["Our DFT code, r²SCAN+rVV10 single point with density of states (28 atoms, 90 k-points, 450-point k-mesh for the density of states, spin-polarised): 12 min on 16 vCPUs (Intel Xeon)."]}}